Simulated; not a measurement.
{"title": "Electromigration through the bulk of VSi2: activation energies and diffusion coefficients", "crystal": {"formula": "VSi2", "structure": "C40", "space group": "P6_222 (180)", "r²SCAN conventional cell's edges in Å, and its angles": [4.53, 4.53, 6.326, 90.0, 90.0, 120.0]}, "method": "Plane-wave PAW DFT in our DFT code, in a periodic cell of 162 sites, at the perfect crystal's lattice at 0 K, with no spin–orbit coupling or zero-point energy. The learned potential PET-MAD proposed the starting structures, and gives none of the values. Structures and vibrations are r²SCAN's, without spin, with 0.25 eV of Gaussian smearing and k-points about 0.25 Å⁻¹ apart. Energies are single points on an interpolated mesh that is three times as fine, extrapolated from 0.15 eV of smearing to none, each with a search for lower electronic and magnetic states at 0.27 Å⁻¹. PBEsol and RPBE take those structures, scaled to their own volumes of the crystal. The smooth cutoff's middle is 390 eV in r²SCAN and 360 eV in the others. Each energy is corrected to zero pressure, by r²SCAN's stress and bulk modulus. Saddles are from climbing-image elastic bands, and each carrier counts only the lowest routes that were found.", "lab_check": "This method missed its lab check. The main method differed from the measured values of 12 energies of vacancies' formation and migration by 12% on average; 5 elements' activation energies of self-diffusion by 3% on average; 5 elements' diffusion coefficients at high temperatures by a factor of 6.9 on average (all too low); 7 tracers' activation energies in compounds by 27% on average (5 too high); and 4 tracers' diffusion coefficients in compounds by a factor of 110 on average (all too low). Those are in Al, Co, Cu, Mo, MoSi2, Ni2Si, Ni3Al, NiAl, TiAl and W, and we found no firm value for Ru, Rh or Ir. Only the compounds' tracers were outside our limits. Compounds were taken as exactly stoichiometric, though a slight excess of one element can move their energies by more than these misses.", "our_tests": "In r²SCAN, in five or six crystals of high symmetry, cells of over twice the size moved 24 single defects' formation energies by 2% on average (0.13 eV at most), and 10 vacancies' barriers by 2% (0.08 eV). One of those cells' 9 searches for an interstitial missed its lowest form, by 0.2 eV. Denser k-points moved such energies by under 1% on average, and prefactors by up to threefold. A second search, on another potential, repeated 20 of 20 defects' barriers, and VASP's single points differed on 13 by under 1% on average (0.04 eV at most). A search can still miss a lower form or route. ", "about": "A current moves atoms by biasing their diffusion, and this gives that diffusion through the bulk, from the listed carriers alone. Their walks' count of parallel paths can be threefold off. A narrow line's surfaces and boundaries are usually faster. An activation energy is the slope of an Arrhenius plot at 300 °C, and includes the carrier's formation. An element's D is its drift speed under a unit force on its atoms, times kT. It counts only net transport. Cycles that swap like atoms add nothing to it, so a tracer can diffuse many times faster, with a lower activation energy. The faster element's drift first changes the composition, while a void needs whole formula units to leave, whose D is that with the composition kept. The divacancy has one vacancy of each element, and an antisite's vacancy is on the sites that the antisite has joined. Defects are dilute and in equilibrium, which a real film may be far from at 400 °C or less. All methods take their entropies from r²SCAN's classical harmonic vibrations, with any under 1.0 THz raised to that, and with an even thermal expansion to first order. Electrons' and spins' entropies are left out. A compound's formation energies are effective ones: the slope of the Arrhenius plot of a defect's number at 300 °C, at a fixed composition, which is about zero for the defect that holds an excess. An excess of either element is held in solution, though a real crystal may shed it as another phase. The temperatures stand for a working chip, an accelerated test and the hottest step in making its wiring, at zero pressure. The current's force isn't calculated here.", "by composition": {"stoichiometric": {"in the basal plane": {"each carrier's activation energy at its limiting saddle, eV": {"Si vacancy": {"r²SCAN": 2.78, "PBEsol": 2.8, "RPBE": 2.46}, "V vacancy": {"r²SCAN": 6.85, "PBEsol": 6.95, "RPBE": 6.42}, "Si antisite with a vacancy": {"r²SCAN": 9.88, "PBEsol": 9.7, "RPBE": 9.05}, "Si interstitial": {"r²SCAN": 5.41, "PBEsol": 5.43, "RPBE": 5.08}, "V interstitial": {"r²SCAN": 7.08, "PBEsol": 6.91, "RPBE": 6.6}}, "Si": {"set mainly, in r²SCAN at 300 °C, by the": "Si vacancy", "activation energy, eV": {"r²SCAN": 2.78, "PBEsol": 2.8, "RPBE": 2.47, "spread": "0.34 eV, or 13% of their mean size"}, "r²SCAN prefactor, cm²/s": 0.04, "r²SCAN activation volume, in atoms' volumes": 1.13, "log10 of D, in cm²/s": {"100 °C": {"r²SCAN": -38.9, "PBEsol": -39.2, "RPBE": -34.7, "spread": 4.5}, "300 °C": {"r²SCAN": -25.8, "PBEsol": -26.0, "RPBE": -23.0, "spread": 3.0}, "400 °C": {"r²SCAN": -22.2, "PBEsol": -22.3, "RPBE": -19.8, "spread": 2.5}}}, "V": {"set mainly, in r²SCAN at 300 °C, by the": "V vacancy", "activation energy, eV": {"r²SCAN": 6.85, "PBEsol": 6.92, "RPBE": 6.44, "spread": "0.48 eV, or 7% of their mean size"}, "r²SCAN prefactor, cm²/s": 20.0, "r²SCAN activation volume, in atoms' volumes": 1.34, "log10 of D, in cm²/s": {"100 °C": {"r²SCAN": -91.3, "PBEsol": -92.0, "RPBE": -85.5, "spread": 6.5}, "300 °C": {"r²SCAN": -59.0, "PBEsol": -59.3, "RPBE": -55.2, "spread": 4.1}, "400 °C": {"r²SCAN": -50.1, "PBEsol": -50.3, "RPBE": -46.8, "spread": 3.5}}}, "whole formula units": {"set mainly, in r²SCAN at 300 °C, by the": "V vacancy", "activation energy, eV": {"r²SCAN": 6.85, "PBEsol": 6.92, "RPBE": 6.44, "spread": "0.48 eV, or 7% of their mean size"}, "r²SCAN prefactor, cm²/s": 50.0, "r²SCAN activation volume, in atoms' volumes": 1.34, "log10 of D, in cm²/s": {"100 °C": {"r²SCAN": -90.8, "PBEsol": -91.5, "RPBE": -85.0, "spread": 6.5}, "300 °C": {"r²SCAN": -58.5, "PBEsol": -58.9, "RPBE": -54.7, "spread": 4.2}, "400 °C": {"r²SCAN": -49.6, "PBEsol": -49.8, "RPBE": -46.3, "spread": 3.5}}}}, "along c": {"each carrier's activation energy at its limiting saddle, eV": {"Si vacancy": {"r²SCAN": 2.97, "PBEsol": 2.96, "RPBE": 2.61}, "V vacancy": {"r²SCAN": 6.85, "PBEsol": 6.95, "RPBE": 6.42}, "Si antisite with a vacancy": {"r²SCAN": 9.82, "PBEsol": 9.61, "RPBE": 8.99}, "Si interstitial": {"r²SCAN": 5.41, "PBEsol": 5.43, "RPBE": 5.08}, "V interstitial": {"r²SCAN": 6.94, "PBEsol": 6.91, "RPBE": 6.47}}, "Si": {"set mainly, in r²SCAN at 300 °C, by the": "Si vacancy", "activation energy, eV": {"r²SCAN": 2.97, "PBEsol": 2.96, "RPBE": 2.61, "spread": "0.36 eV, or 13% of their mean size"}, "r²SCAN prefactor, cm²/s": 0.08, "r²SCAN activation volume, in atoms' volumes": 1.08, "log10 of D, in cm²/s": {"100 °C": {"r²SCAN": -41.3, "PBEsol": -41.0, "RPBE": -36.4, "spread": 4.9}, "300 °C": {"r²SCAN": -27.2, "PBEsol": -27.1, "RPBE": -24.1, "spread": 3.1}, "400 °C": {"r²SCAN": -23.4, "PBEsol": -23.2, "RPBE": -20.7, "spread": 2.7}}}, "V": {"set mainly, in r²SCAN at 300 °C, by the": "V vacancy", "activation energy, eV": {"r²SCAN": 6.87, "PBEsol": 6.91, "RPBE": 6.44, "spread": "0.47 eV, or 7% of their mean size"}, "r²SCAN prefactor, cm²/s": 50.0, "r²SCAN activation volume, in atoms' volumes": 1.28, "log10 of D, in cm²/s": {"100 °C": {"r²SCAN": -91.0, "PBEsol": -91.4, "RPBE": -85.2, "spread": 6.2}, "300 °C": {"r²SCAN": -58.7, "PBEsol": -58.8, "RPBE": -54.9, "spread": 3.9}, "400 °C": {"r²SCAN": -49.7, "PBEsol": -49.8, "RPBE": -46.4, "spread": 3.4}}}, "whole formula units": {"set mainly, in r²SCAN at 300 °C, by the": "V vacancy", "activation energy, eV": {"r²SCAN": 6.87, "PBEsol": 6.91, "RPBE": 6.44, "spread": "0.47 eV, or 7% of their mean size"}, "r²SCAN prefactor, cm²/s": 100.0, "r²SCAN activation volume, in atoms' volumes": 1.28, "log10 of D, in cm²/s": {"100 °C": {"r²SCAN": -90.6, "PBEsol": -90.9, "RPBE": -84.7, "spread": 6.2}, "300 °C": {"r²SCAN": -58.2, "PBEsol": -58.4, "RPBE": -54.4, "spread": 4.0}, "400 °C": {"r²SCAN": -49.3, "PBEsol": -49.3, "RPBE": -46.0, "spread": 3.3}}}}}, "0.2 at.% more Si": {"in the basal plane": {"each carrier's activation energy at its limiting saddle, eV": {"Si vacancy": {"r²SCAN": 3.82, "PBEsol": 3.83, "RPBE": 3.42}, "V vacancy": {"r²SCAN": 4.76, "PBEsol": 4.88, "RPBE": 4.51}, "Si antisite with a vacancy": {"r²SCAN": 4.66, "PBEsol": 4.54, "RPBE": 4.26}, "Si interstitial": {"r²SCAN": 4.37, "PBEsol": 4.4, "RPBE": 4.12}, "V interstitial": {"r²SCAN": 9.17, "PBEsol": 8.97, "RPBE": 8.51}}, "Si": {"set mainly, in r²SCAN at 300 °C, by the": "Si vacancy", "activation energy, eV": {"r²SCAN": 3.83, "PBEsol": 3.83, "RPBE": 3.43, "spread": "0.41 eV, or 11% of their mean size"}, "r²SCAN prefactor, cm²/s": 3.0, "r²SCAN activation volume, in atoms' volumes": 1.42, "log10 of D, in cm²/s": {"100 °C": {"r²SCAN": -51.2, "PBEsol": -51.4, "RPBE": -45.8, "spread": 5.6}, "300 °C": {"r²SCAN": -33.2, "PBEsol": -33.4, "RPBE": -29.7, "spread": 3.7}, "400 °C": {"r²SCAN": -28.2, "PBEsol": -28.3, "RPBE": -25.2, "spread": 3.1}}}, "V": {"set mainly, in r²SCAN at 300 °C, by the": "V vacancy", "activation energy, eV": {"r²SCAN": 4.74, "PBEsol": 4.55, "RPBE": 4.3, "spread": "0.44 eV, or 10% of their mean size"}, "r²SCAN prefactor, cm²/s": 0.004, "r²SCAN activation volume, in atoms' volumes": 0.64, "log10 of D, in cm²/s": {"100 °C": {"r²SCAN": -66.4, "PBEsol": -65.2, "RPBE": -61.4, "spread": 5.0}, "300 °C": {"r²SCAN": -44.1, "PBEsol": -43.7, "RPBE": -41.4, "spread": 2.7}, "400 °C": {"r²SCAN": -38.0, "PBEsol": -37.7, "RPBE": -35.7, "spread": 2.3}}}, "whole formula units": {"set mainly, in r²SCAN at 300 °C, by the": "V vacancy", "activation energy, eV": {"r²SCAN": 4.74, "PBEsol": 4.55, "RPBE": 4.3, "spread": "0.44 eV, or 10% of their mean size"}, "r²SCAN prefactor, cm²/s": 0.01, "r²SCAN activation volume, in atoms' volumes": 0.64, "log10 of D, in cm²/s": {"100 °C": {"r²SCAN": -66.0, "PBEsol": -64.8, "RPBE": -61.0, "spread": 5.0}, "300 °C": {"r²SCAN": -43.7, "PBEsol": -43.2, "RPBE": -40.9, "spread": 2.8}, "400 °C": {"r²SCAN": -37.5, "PBEsol": -37.2, "RPBE": -35.2, "spread": 2.3}}}}, "along c": {"each carrier's activation energy at its limiting saddle, eV": {"Si vacancy": {"r²SCAN": 4.02, "PBEsol": 3.99, "RPBE": 3.57}, "V vacancy": {"r²SCAN": 4.76, "PBEsol": 4.88, "RPBE": 4.51}, "Si antisite with a vacancy": {"r²SCAN": 4.6, "PBEsol": 4.46, "RPBE": 4.2}, "Si interstitial": {"r²SCAN": 4.37, "PBEsol": 4.4, "RPBE": 4.12}, "V interstitial": {"r²SCAN": 9.03, "PBEsol": 8.97, "RPBE": 8.39}}, "Si": {"set mainly, in r²SCAN at 300 °C, by the": "Si vacancy", "activation energy, eV": {"r²SCAN": 4.02, "PBEsol": 3.99, "RPBE": 3.57, "spread": "0.45 eV, or 12% of their mean size"}, "r²SCAN prefactor, cm²/s": 5.0, "r²SCAN activation volume, in atoms' volumes": 1.38, "log10 of D, in cm²/s": {"100 °C": {"r²SCAN": -53.6, "PBEsol": -53.2, "RPBE": -47.6, "spread": 6.0}, "300 °C": {"r²SCAN": -34.6, "PBEsol": -34.5, "RPBE": -30.7, "spread": 3.9}, "400 °C": {"r²SCAN": -29.4, "PBEsol": -29.3, "RPBE": -26.1, "spread": 3.3}}}, "V": {"set mainly, in r²SCAN at 300 °C, by the": "V vacancy", "activation energy, eV": {"r²SCAN": 4.72, "PBEsol": 4.48, "RPBE": 4.24, "spread": "0.48 eV, or 11% of their mean size"}, "r²SCAN prefactor, cm²/s": 0.004, "r²SCAN activation volume, in atoms' volumes": 0.56, "log10 of D, in cm²/s": {"100 °C": {"r²SCAN": -65.9, "PBEsol": -64.1, "RPBE": -60.7, "spread": 5.2}, "300 °C": {"r²SCAN": -43.8, "PBEsol": -42.8, "RPBE": -40.8, "spread": 3.0}, "400 °C": {"r²SCAN": -37.7, "PBEsol": -37.0, "RPBE": -35.2, "spread": 2.5}}}, "whole formula units": {"set mainly, in r²SCAN at 300 °C, by the": "V vacancy", "activation energy, eV": {"r²SCAN": 4.72, "PBEsol": 4.48, "RPBE": 4.24, "spread": "0.48 eV, or 11% of their mean size"}, "r²SCAN prefactor, cm²/s": 0.01, "r²SCAN activation volume, in atoms' volumes": 0.56, "log10 of D, in cm²/s": {"100 °C": {"r²SCAN": -65.4, "PBEsol": -63.6, "RPBE": -60.2, "spread": 5.2}, "300 °C": {"r²SCAN": -43.3, "PBEsol": -42.4, "RPBE": -40.3, "spread": 3.0}, "400 °C": {"r²SCAN": -37.2, "PBEsol": -36.5, "RPBE": -34.7, "spread": 2.5}}}}}, "0.2 at.% more V": {"in the basal plane": {"each carrier's activation energy at its limiting saddle, eV": {"Si vacancy": {"r²SCAN": 2.09, "PBEsol": 2.1, "RPBE": 1.82}, "V vacancy": {"r²SCAN": 8.23, "PBEsol": 8.34, "RPBE": 7.7}, "Si antisite with a vacancy": {"r²SCAN": 13.34, "PBEsol": 13.19, "RPBE": 12.24}, "Si interstitial": {"r²SCAN": 6.1, "PBEsol": 6.13, "RPBE": 5.72}, "V interstitial": {"r²SCAN": 5.7, "PBEsol": 5.51, "RPBE": 5.32}}, "Si": {"set mainly, in r²SCAN at 300 °C, by the": "Si vacancy", "activation energy, eV": {"r²SCAN": 2.09, "PBEsol": 2.11, "RPBE": 1.83, "spread": "0.28 eV, or 14% of their mean size"}, "r²SCAN prefactor, cm²/s": 0.003, "r²SCAN activation volume, in atoms' volumes": 0.94, "log10 of D, in cm²/s": {"100 °C": {"r²SCAN": -30.7, "PBEsol": -30.9, "RPBE": -27.2, "spread": 3.7}, "300 °C": {"r²SCAN": -20.9, "PBEsol": -21.0, "RPBE": -18.6, "spread": 2.4}, "400 °C": {"r²SCAN": -18.1, "PBEsol": -18.2, "RPBE": -16.2, "spread": 2.0}}}, "V": {"set mainly, in r²SCAN at 300 °C, by the": "V interstitial", "activation energy, eV": {"r²SCAN": 5.73, "PBEsol": 5.52, "RPBE": 5.32, "spread": "0.41 eV, or 7% of their mean size"}, "r²SCAN prefactor, cm²/s": 0.3, "r²SCAN activation volume, in atoms' volumes": 0.69, "log10 of D, in cm²/s": {"100 °C": {"r²SCAN": -77.9, "PBEsol": -75.5, "RPBE": -72.2, "spread": 5.7}, "300 °C": {"r²SCAN": -50.9, "PBEsol": -49.5, "RPBE": -47.2, "spread": 3.7}, "400 °C": {"r²SCAN": -43.4, "PBEsol": -42.3, "RPBE": -40.2, "spread": 3.2}}}, "whole formula units": {"set mainly, in r²SCAN at 300 °C, by the": "V interstitial", "activation energy, eV": {"r²SCAN": 5.73, "PBEsol": 5.52, "RPBE": 5.32, "spread": "0.41 eV, or 7% of their mean size"}, "r²SCAN prefactor, cm²/s": 0.9, "r²SCAN activation volume, in atoms' volumes": 0.69, "log10 of D, in cm²/s": {"100 °C": {"r²SCAN": -77.4, "PBEsol": -75.0, "RPBE": -71.8, "spread": 5.6}, "300 °C": {"r²SCAN": -50.4, "PBEsol": -49.0, "RPBE": -46.7, "spread": 3.7}, "400 °C": {"r²SCAN": -42.9, "PBEsol": -41.8, "RPBE": -39.8, "spread": 3.1}}}}, "along c": {"each carrier's activation energy at its limiting saddle, eV": {"Si vacancy": {"r²SCAN": 2.28, "PBEsol": 2.26, "RPBE": 1.97}, "V vacancy": {"r²SCAN": 8.23, "PBEsol": 8.34, "RPBE": 7.7}, "Si antisite with a vacancy": {"r²SCAN": 13.28, "PBEsol": 13.1, "RPBE": 12.18}, "Si interstitial": {"r²SCAN": 6.1, "PBEsol": 6.13, "RPBE": 5.72}, "V interstitial": {"r²SCAN": 5.55, "PBEsol": 5.51, "RPBE": 5.19}}, "Si": {"set mainly, in r²SCAN at 300 °C, by the": "Si vacancy", "activation energy, eV": {"r²SCAN": 2.28, "PBEsol": 2.26, "RPBE": 1.97, "spread": "0.31 eV, or 14% of their mean size"}, "r²SCAN prefactor, cm²/s": 0.006, "r²SCAN activation volume, in atoms' volumes": 0.89, "log10 of D, in cm²/s": {"100 °C": {"r²SCAN": -33.0, "PBEsol": -32.8, "RPBE": -28.9, "spread": 4.1}, "300 °C": {"r²SCAN": -22.3, "PBEsol": -22.1, "RPBE": -19.6, "spread": 2.7}, "400 °C": {"r²SCAN": -19.3, "PBEsol": -19.2, "RPBE": -17.0, "spread": 2.3}}}, "V": {"set mainly, in r²SCAN at 300 °C, by the": "V interstitial", "activation energy, eV": {"r²SCAN": 5.56, "PBEsol": 5.51, "RPBE": 5.2, "spread": "0.36 eV, or 7% of their mean size"}, "r²SCAN prefactor, cm²/s": 0.2, "r²SCAN activation volume, in atoms' volumes": 0.61, "log10 of D, in cm²/s": {"100 °C": {"r²SCAN": -75.8, "PBEsol": -74.9, "RPBE": -70.9, "spread": 4.9}, "300 °C": {"r²SCAN": -49.6, "PBEsol": -48.9, "RPBE": -46.4, "spread": 3.2}, "400 °C": {"r²SCAN": -42.3, "PBEsol": -41.7, "RPBE": -39.6, "spread": 2.7}}}, "whole formula units": {"set mainly, in r²SCAN at 300 °C, by the": "V interstitial", "activation energy, eV": {"r²SCAN": 5.56, "PBEsol": 5.51, "RPBE": 5.2, "spread": "0.36 eV, or 7% of their mean size"}, "r²SCAN prefactor, cm²/s": 0.7, "r²SCAN activation volume, in atoms' volumes": 0.61, "log10 of D, in cm²/s": {"100 °C": {"r²SCAN": -75.3, "PBEsol": -74.5, "RPBE": -70.4, "spread": 4.9}, "300 °C": {"r²SCAN": -49.1, "PBEsol": -48.5, "RPBE": -45.9, "spread": 3.2}, "400 °C": {"r²SCAN": -41.8, "PBEsol": -41.3, "RPBE": -39.1, "spread": 2.7}}}}}}, "for reference, copper, calculated alike": {"set mainly, in r²SCAN at 300 °C, by the": "Cu vacancy", "activation energy, eV": {"r²SCAN": 1.96, "PBEsol": 2.07, "RPBE": 1.68, "spread": "0.39 eV, or 20% of their mean size"}, "r²SCAN prefactor, cm²/s": 0.05, "r²SCAN activation volume, in atoms' volumes": 0.83, "log10 of D, in cm²/s": {"100 °C": {"r²SCAN": -27.8, "PBEsol": -29.3, "RPBE": -24.1, "spread": 5.2}, "300 °C": {"r²SCAN": -18.6, "PBEsol": -19.5, "RPBE": -16.1, "spread": 3.4}, "400 °C": {"r²SCAN": -16.0, "PBEsol": -16.8, "RPBE": -13.9, "spread": 2.9}}}, "doubts": ["Some of these results are doubtful; see the notes after them."], "notes_on_the_results": {"doubts": ["It leaves out the V antisite with a vacancy and divacancy, which could be faster.", "For the V vacancy: The search found other magnetic states, lower by up to 0.11 eV in r²SCAN. Their energies are used, but their structures weren't relaxed again. r²SCAN tends to overstate metals' magnetism.", "For the Si antisite with a vacancy: The potential's search left paths untried or unsettled that might be lower. The search found other magnetic states, lower by up to 0.12 eV in r²SCAN. Their energies are used, but their structures weren't relaxed again. r²SCAN tends to overstate metals' magnetism."]}}